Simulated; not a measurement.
{"series": "Thermal ALD from Mo(N(CH3)2)4 and NH3", "what_changes": "the film or its face", "about": "These values are gathered from the members' own records, and the series may have further members that aren't given here. A pair of members is compared in the methods that have both. The methods disagree on it if two put it in opposite orders, each by more than any stated margin, and it's otherwise too close to tell if one is within that margin. Signs are counted likewise. A percentage is null where the mean size is within the margin. Agreement between methods doesn't show that they're right.", "quantities": [{"quantity": "the lowest temperature at which one dose of the precursor by itself leaves a C atom a nm² in broken ligands, in K", "methods_and_checks": ["Our own mean-field simulations of thermal ALD on one face of the film, every 25 °C from 50 to 650 °C, with rate constants from plane-wave DFT: rev-vdW-DF2's structures and vibrations, and each functional's single points. Doses are 10 Pa of the precursor for 2 s and 100 Pa of each co-reactant for 10 s. optB88-vdW is close kin to rev-vdW-DF2, and RPBE has no dispersion, which can give a molecule a false barrier to landing. The model has only the film's own surface and buries free carbon only where a quantity says so, so it can miss the decomposition that ends a real window. It assumes that by-products never return, so that an uphill cycle can run, that a dose of Si or B limits itself, and that just one layer of a compound film can react in a cycle, and mixes freely. It also assumes that H and a co-reactant's own species don't crowd the precursor's, though in DFT's layers they do. Many windows rest on that, so a note gives rev-vdW-DF2's value with shared crowding where it differs. Each cycle has its own list of steps, whose choice can change a carbon-bearing precursor's growth hundreds of times, and decide whether there is any. A full layer can jam, since a step's products need their whole size in it, which can give a false lack of growth. Growth can be very sensitive to those sizes: making one residue 7% smaller cut one cycle's a hundredfold, and giving fragments that differ only in H their own sizes, in place of one, moved some onsets by over 200 K, in several functionals alike. Growth counts as the film's where it's near its composition, the precursor doesn't go on depositing with its residues, and no one foreign solid stays favoured, with over one atom a nm² of its foreign elements on the face, through all the doses (in unlimited growth, the precursor's) of the last cycle, or of most of the last ones where they swing. One usually is after some dose, so a real film may be impure. Growth doesn't count as self-limited where a longer dose of the precursor, or of a co-reactant with Al or Zn, was found to raise the deposit steeply, to several layers. All four functionals put every checked deposition from a halide, a carbonyl or RuO4 too far uphill, by about half of its enthalpy's mean size, so a lack of growth, or etching, may be false even where they agree. This model missed our pass mark against published processes (70% of each outcome right, and temperatures within 50 K, better than guessing their median and 75% in order). So did an earlier version, whose cases guided its changes. It ran at its own doses, on flat faces, and is fitted to no case, but wasn't built blind to any. Growth counted, self-limited or not, at any temperature that the paper tried, unless one foreign solid stayed favoured. The figures are rev-vdW-DF2's. Its new cases are too few for a pass. Of 6 processes that grew the metal, it grew it in 3, but all of those are just old cases with one more dose. In 6 that grew an oxide or a nitride, it grew no metal, but nothing else either. For 7 precursors, its temperatures of decomposition were a mean 219 K from the published ones (42% of the absolute temperature; +162 K with its sign), or 120 K (23%; +40 K) if their carbon can become graphite, against 85 K for guessing their median. Many of the published ones are only upper bounds, and one is disputed. On the old cases, which are no test of the changes, it grew the metal in 19 of the 24 that did (RPBE in 4, and rev-vdW-DF2 in 2 if every adsorbate crowds every other), and wrongly in 3 of the 11 that didn't. It was off by 78 K (16%; +58 K) in 18 lowest reported temperatures of growth, against 47 K for guessing, and by 267 K (50%; +255 K) in 8 of decomposition, or 126 K (24%; +37 K) with graphite, against 86 K. Temperatures outside 50 to 650 °C count as those ends, and without graphite 9 of the 15 precursors didn't decompose below 650 °C. Most of the processes that grew the metal burn the ligands of Ru, Rh or Ir, and none confirms the model's growth from a chloride, or of a silicide or an aluminide. The model also missed our pass mark on published processes for Co, Cu, Ni, Pt, W and four nitrides, with no silicide or aluminide among them. They were listed beforehand, but the model was then changed after runs on closely related cycles, and a few weren't calculated. In rev-vdW-DF2 it grew the metal in 13 of 15 that did (7 if every adsorbate crowds every other, and 4 in RPBE), though two of those were only a Cu precursor's own decomposition. The count stayed at 13 until more of nitrogen's steps were added, which made it 14, but that came after these results had been seen, so the gain is no test. It grew the metal in just 2 of 12 more that had been set aside as poorer tests. It grew a conducting nitride in 2 of 10 that did, and only from 450 °C. Of 28 that gave an oxide, another nitride or nothing, it wrongly grew the conductor in 11 (4 with that crowding), and nothing in 14. With O₂ or O₃ as the only co-reactant, all 12 processes of Co, Cu, Ni and W really gave oxides, but it gave the metal in 7. It was off by a mean 122 K (23% of the absolute temperature; +89 K with its sign) in 11 lowest reported temperatures of growth, most of all on the nitrides, against 79 K for guessing their median. In 11 temperatures of decomposition, many only bounds and none on Cu or Ni, it was off by 264 K (51%; +264 K), or 135 K (26%; +84 K) with graphite, against 66 K. Those figures count as 650 °C the 2 that didn't grow below that, and the 7 that didn't decompose (1 with graphite)."], "members": [{"member": "Mo(110)", "note": "Perhaps lower in rev-vdW-DF2, r²SCAN+rVV10, optB88-vdW and RPBE. The precursor's carbon has no sink in the model's main runs, so any that stays shuts the face, and limits the growth by assumption. A lack of deposition by the precursor alone, or a window's upper end, is therefore no sign that it's stable. In the other limit, if its carbon can also become graphite with no barrier, which may be too easy, the precursor alone first goes on depositing at 525 °C in rev-vdW-DF2. Only bare C atoms and chains become graphite, so any other fragments can jam the face, and delay that by over 100 K. Near or below the simulated amounts of C*, DFT's layers rebuild the face or react, so their saturation is unsure, and a real face may go on reacting.", "rev-vdW-DF2": 323.0, "r²SCAN+rVV10": 323.0, "optB88-vdW": 323.0, "RPBE": 323.0}, {"member": "Mo(111)", "note": "Perhaps lower in rev-vdW-DF2, r²SCAN+rVV10, optB88-vdW and RPBE. The precursor's carbon has no sink in the model's main runs, so any that stays shuts the face, and limits the growth by assumption. A lack of deposition by the precursor alone, or a window's upper end, is therefore no sign that it's stable. In the other limit, if its carbon can also become graphite with no barrier, which may be too easy, the precursor alone first goes on depositing at 225 °C in rev-vdW-DF2. Only bare C atoms and chains become graphite, so any other fragments can jam the face, and delay that by over 100 K. Near or below the simulated amounts of N*, DFT's layers rebuild the face or react, so their saturation is unsure, and a real face may go on reacting.", "rev-vdW-DF2": 323.0, "r²SCAN+rVV10": 323.0, "optB88-vdW": 323.0, "RPBE": 323.0}, {"member": "Mo(321)", "note": "Perhaps lower in rev-vdW-DF2, r²SCAN+rVV10, optB88-vdW and RPBE. In the model all sites are alike, and each fragment and top has the best place that was found, so on this face every site can act as the step's edge, and the terraces have no paths of their own. The precursor's carbon has no sink in the model's main runs, so any that stays shuts the face, and limits the growth by assumption. A lack of deposition by the precursor alone, or a window's upper end, is therefore no sign that it's stable. In the other limit, if its carbon can also become graphite with no barrier, which may be too easy, the precursor alone first goes on depositing at 300 °C in rev-vdW-DF2. Only bare C atoms and chains become graphite, so any other fragments can jam the face, and delay that by over 100 K. Near or below the simulated amounts of C* and N*, DFT's layers rebuild the face or react, so their saturation is unsure, and a real face may go on reacting.", "rev-vdW-DF2": 323.0, "r²SCAN+rVV10": 323.0, "optB88-vdW": 323.0, "RPBE": 323.0}, {"member": "β-Mo₂N(001)", "note": "Perhaps lower in rev-vdW-DF2, r²SCAN+rVV10, optB88-vdW and RPBE. On a nitride the model has only some of the states through which a real cycle may run, and the metal has to lose its halogens and organic ligands before it joins the film. That can decide the outcome, so a lack of growth may be false. The precursor's carbon has no sink in the model's main runs, so any that stays shuts the face, and limits the growth by assumption. A lack of deposition by the precursor alone, or a window's upper end, is therefore no sign that it's stable. In the other limit, if its carbon can also become graphite with no barrier, which may be too easy, the precursor alone first goes on depositing at 300 °C in rev-vdW-DF2. Only bare C atoms and chains become graphite, so any other fragments can jam the face, and delay that by over 100 K. Near or below the simulated amounts of C* and N*, DFT's layers rebuild the face or react, so their saturation is unsure, and a real face may go on reacting.", "rev-vdW-DF2": 323.0, "r²SCAN+rVV10": 323.0, "optB88-vdW": 323.0, "RPBE": 323.0}], "agreement": {"margin": 25.0, "all methods but RPBE": {"on_each_member's_sign": {"agree": 4, "disagree": 0}, "on_each_pair's_order": {"agree": 0, "disagree": 0, "too_close_to_tell": 6}}, "all methods": {"on_each_member's_sign": {"agree": 4, "disagree": 0}, "on_each_pair's_order": {"agree": 0, "disagree": 0, "too_close_to_tell": 6}}, "r²SCAN+rVV10 against rev-vdW-DF2": {"on_each_member's_sign": {"agree": 4, "disagree": 0}, "on_each_pair's_order": {"agree": 0, "disagree": 0, "too_close_to_tell": 6}, "mean_difference": 0.0, "mean_absolute_difference_as_percent_of_the_mean_size": 0.0, "mean_absolute_difference_in_changes_between_members_as_percent_of_their_mean_size": null}, "optB88-vdW against rev-vdW-DF2": {"on_each_member's_sign": {"agree": 4, "disagree": 0}, "on_each_pair's_order": {"agree": 0, "disagree": 0, "too_close_to_tell": 6}, "mean_difference": 0.0, "mean_absolute_difference_as_percent_of_the_mean_size": 0.0, "mean_absolute_difference_in_changes_between_members_as_percent_of_their_mean_size": null}, "RPBE against rev-vdW-DF2": {"on_each_member's_sign": {"agree": 4, "disagree": 0}, "on_each_pair's_order": {"agree": 0, "disagree": 0, "too_close_to_tell": 6}, "mean_difference": 0.0, "mean_absolute_difference_as_percent_of_the_mean_size": 0.0, "mean_absolute_difference_in_changes_between_members_as_percent_of_their_mean_size": null}}}, {"quantity": "the lowest temperature at which the precursor by itself goes on depositing if its carbon can also become graphite with no barrier, in K", "methods_and_checks": ["Our own mean-field simulations of thermal ALD on one face of the film, every 25 °C from 50 to 650 °C, with rate constants from plane-wave DFT: rev-vdW-DF2's structures and vibrations, and each functional's single points. Doses are 10 Pa of the precursor for 2 s and 100 Pa of each co-reactant for 10 s. optB88-vdW is close kin to rev-vdW-DF2, and RPBE has no dispersion, which can give a molecule a false barrier to landing. The model has only the film's own surface and buries free carbon only where a quantity says so, so it can miss the decomposition that ends a real window. It assumes that by-products never return, so that an uphill cycle can run, that a dose of Si or B limits itself, and that just one layer of a compound film can react in a cycle, and mixes freely. It also assumes that H and a co-reactant's own species don't crowd the precursor's, though in DFT's layers they do. Many windows rest on that, so a note gives rev-vdW-DF2's value with shared crowding where it differs. Each cycle has its own list of steps, whose choice can change a carbon-bearing precursor's growth hundreds of times, and decide whether there is any. A full layer can jam, since a step's products need their whole size in it, which can give a false lack of growth. Growth can be very sensitive to those sizes: making one residue 7% smaller cut one cycle's a hundredfold, and giving fragments that differ only in H their own sizes, in place of one, moved some onsets by over 200 K, in several functionals alike. Growth counts as the film's where it's near its composition, the precursor doesn't go on depositing with its residues, and no one foreign solid stays favoured, with over one atom a nm² of its foreign elements on the face, through all the doses (in unlimited growth, the precursor's) of the last cycle, or of most of the last ones where they swing. One usually is after some dose, so a real film may be impure. Growth doesn't count as self-limited where a longer dose of the precursor, or of a co-reactant with Al or Zn, was found to raise the deposit steeply, to several layers. All four functionals put every checked deposition from a halide, a carbonyl or RuO4 too far uphill, by about half of its enthalpy's mean size, so a lack of growth, or etching, may be false even where they agree. This model missed our pass mark against published processes (70% of each outcome right, and temperatures within 50 K, better than guessing their median and 75% in order). So did an earlier version, whose cases guided its changes. It ran at its own doses, on flat faces, and is fitted to no case, but wasn't built blind to any. Growth counted, self-limited or not, at any temperature that the paper tried, unless one foreign solid stayed favoured. The figures are rev-vdW-DF2's. Its new cases are too few for a pass. Of 6 processes that grew the metal, it grew it in 3, but all of those are just old cases with one more dose. In 6 that grew an oxide or a nitride, it grew no metal, but nothing else either. For 7 precursors, its temperatures of decomposition were a mean 219 K from the published ones (42% of the absolute temperature; +162 K with its sign), or 120 K (23%; +40 K) if their carbon can become graphite, against 85 K for guessing their median. Many of the published ones are only upper bounds, and one is disputed. On the old cases, which are no test of the changes, it grew the metal in 19 of the 24 that did (RPBE in 4, and rev-vdW-DF2 in 2 if every adsorbate crowds every other), and wrongly in 3 of the 11 that didn't. It was off by 78 K (16%; +58 K) in 18 lowest reported temperatures of growth, against 47 K for guessing, and by 267 K (50%; +255 K) in 8 of decomposition, or 126 K (24%; +37 K) with graphite, against 86 K. Temperatures outside 50 to 650 °C count as those ends, and without graphite 9 of the 15 precursors didn't decompose below 650 °C. Most of the processes that grew the metal burn the ligands of Ru, Rh or Ir, and none confirms the model's growth from a chloride, or of a silicide or an aluminide. The model also missed our pass mark on published processes for Co, Cu, Ni, Pt, W and four nitrides, with no silicide or aluminide among them. They were listed beforehand, but the model was then changed after runs on closely related cycles, and a few weren't calculated. In rev-vdW-DF2 it grew the metal in 13 of 15 that did (7 if every adsorbate crowds every other, and 4 in RPBE), though two of those were only a Cu precursor's own decomposition. The count stayed at 13 until more of nitrogen's steps were added, which made it 14, but that came after these results had been seen, so the gain is no test. It grew the metal in just 2 of 12 more that had been set aside as poorer tests. It grew a conducting nitride in 2 of 10 that did, and only from 450 °C. Of 28 that gave an oxide, another nitride or nothing, it wrongly grew the conductor in 11 (4 with that crowding), and nothing in 14. With O₂ or O₃ as the only co-reactant, all 12 processes of Co, Cu, Ni and W really gave oxides, but it gave the metal in 7. It was off by a mean 122 K (23% of the absolute temperature; +89 K with its sign) in 11 lowest reported temperatures of growth, most of all on the nitrides, against 79 K for guessing their median. In 11 temperatures of decomposition, many only bounds and none on Cu or Ni, it was off by 264 K (51%; +264 K), or 135 K (26%; +84 K) with graphite, against 66 K. Those figures count as 650 °C the 2 that didn't grow below that, and the 7 that didn't decompose (1 with graphite)."], "members": [{"member": "Mo(110)", "note": "No temperature can be given in RPBE. The precursor's carbon has no sink in the model's main runs, so any that stays shuts the face, and limits the growth by assumption. A lack of deposition by the precursor alone, or a window's upper end, is therefore no sign that it's stable. In the other limit, if its carbon can also become graphite with no barrier, which may be too easy, the precursor alone first goes on depositing at 525 °C in rev-vdW-DF2. Only bare C atoms and chains become graphite, so any other fragments can jam the face, and delay that by over 100 K. Near or below the simulated amounts of C*, DFT's layers rebuild the face or react, so their saturation is unsure, and a real face may go on reacting.", "rev-vdW-DF2": 798.0, "r²SCAN+rVV10": 848.0, "optB88-vdW": 798.0}, {"member": "Mo(111)", "note": "No temperature can be given in RPBE. Perhaps lower in optB88-vdW. With shared crowding, 323 K. The precursor's carbon has no sink in the model's main runs, so any that stays shuts the face, and limits the growth by assumption. A lack of deposition by the precursor alone, or a window's upper end, is therefore no sign that it's stable. In the other limit, if its carbon can also become graphite with no barrier, which may be too easy, the precursor alone first goes on depositing at 225 °C in rev-vdW-DF2. Only bare C atoms and chains become graphite, so any other fragments can jam the face, and delay that by over 100 K. Near or below the simulated amounts of N*, DFT's layers rebuild the face or react, so their saturation is unsure, and a real face may go on reacting.", "rev-vdW-DF2": 498.0, "r²SCAN+rVV10": 523.0, "optB88-vdW": 323.0}, {"member": "Mo(321)", "note": "No temperature can be given in RPBE. With shared crowding, 323 K. In the model all sites are alike, and each fragment and top has the best place that was found, so on this face every site can act as the step's edge, and the terraces have no paths of their own. The precursor's carbon has no sink in the model's main runs, so any that stays shuts the face, and limits the growth by assumption. A lack of deposition by the precursor alone, or a window's upper end, is therefore no sign that it's stable. In the other limit, if its carbon can also become graphite with no barrier, which may be too easy, the precursor alone first goes on depositing at 300 °C in rev-vdW-DF2. Only bare C atoms and chains become graphite, so any other fragments can jam the face, and delay that by over 100 K. Near or below the simulated amounts of C* and N*, DFT's layers rebuild the face or react, so their saturation is unsure, and a real face may go on reacting.", "rev-vdW-DF2": 573.0, "r²SCAN+rVV10": 573.0, "optB88-vdW": 573.0}, {"member": "β-Mo₂N(001)", "note": "No temperature can be given in RPBE. With shared crowding, 448 K. On a nitride the model has only some of the states through which a real cycle may run, and the metal has to lose its halogens and organic ligands before it joins the film. That can decide the outcome, so a lack of growth may be false. The precursor's carbon has no sink in the model's main runs, so any that stays shuts the face, and limits the growth by assumption. A lack of deposition by the precursor alone, or a window's upper end, is therefore no sign that it's stable. In the other limit, if its carbon can also become graphite with no barrier, which may be too easy, the precursor alone first goes on depositing at 300 °C in rev-vdW-DF2. Only bare C atoms and chains become graphite, so any other fragments can jam the face, and delay that by over 100 K. Near or below the simulated amounts of C* and N*, DFT's layers rebuild the face or react, so their saturation is unsure, and a real face may go on reacting.", "rev-vdW-DF2": 573.0, "r²SCAN+rVV10": 548.0, "optB88-vdW": 548.0}], "agreement": {"margin": 25.0, "all methods": {"on_each_member's_sign": {"agree": 4, "disagree": 0}, "on_each_pair's_order": {"agree": 4, "disagree": 0, "too_close_to_tell": 2}}, "r²SCAN+rVV10 against rev-vdW-DF2": {"on_each_member's_sign": {"agree": 4, "disagree": 0}, "on_each_pair's_order": {"agree": 4, "disagree": 0, "too_close_to_tell": 2}, "mean_difference": 12.5, "mean_absolute_difference_as_percent_of_the_mean_size": 4.1, "mean_absolute_difference_in_changes_between_members_as_percent_of_their_mean_size": 27.8}, "optB88-vdW against rev-vdW-DF2": {"on_each_member's_sign": {"agree": 4, "disagree": 0}, "on_each_pair's_order": {"agree": 5, "disagree": 0, "too_close_to_tell": 1}, "mean_difference": -50.0, "mean_absolute_difference_as_percent_of_the_mean_size": 8.2, "mean_absolute_difference_in_changes_between_members_as_percent_of_their_mean_size": 61.1}}}, {"quantity": "the width of the film's window of self-limited growth up to 400 °C, in K (25 for each temperature in it)", "methods_and_checks": ["Our own mean-field simulations of thermal ALD on one face of the film, every 25 °C from 50 to 650 °C, with rate constants from plane-wave DFT: rev-vdW-DF2's structures and vibrations, and each functional's single points. Doses are 10 Pa of the precursor for 2 s and 100 Pa of each co-reactant for 10 s. optB88-vdW is close kin to rev-vdW-DF2, and RPBE has no dispersion, which can give a molecule a false barrier to landing. The model has only the film's own surface and buries free carbon only where a quantity says so, so it can miss the decomposition that ends a real window. It assumes that by-products never return, so that an uphill cycle can run, that a dose of Si or B limits itself, and that just one layer of a compound film can react in a cycle, and mixes freely. It also assumes that H and a co-reactant's own species don't crowd the precursor's, though in DFT's layers they do. Many windows rest on that, so a note gives rev-vdW-DF2's value with shared crowding where it differs. Each cycle has its own list of steps, whose choice can change a carbon-bearing precursor's growth hundreds of times, and decide whether there is any. A full layer can jam, since a step's products need their whole size in it, which can give a false lack of growth. Growth can be very sensitive to those sizes: making one residue 7% smaller cut one cycle's a hundredfold, and giving fragments that differ only in H their own sizes, in place of one, moved some onsets by over 200 K, in several functionals alike. Growth counts as the film's where it's near its composition, the precursor doesn't go on depositing with its residues, and no one foreign solid stays favoured, with over one atom a nm² of its foreign elements on the face, through all the doses (in unlimited growth, the precursor's) of the last cycle, or of most of the last ones where they swing. One usually is after some dose, so a real film may be impure. Growth doesn't count as self-limited where a longer dose of the precursor, or of a co-reactant with Al or Zn, was found to raise the deposit steeply, to several layers. All four functionals put every checked deposition from a halide, a carbonyl or RuO4 too far uphill, by about half of its enthalpy's mean size, so a lack of growth, or etching, may be false even where they agree. This model missed our pass mark against published processes (70% of each outcome right, and temperatures within 50 K, better than guessing their median and 75% in order). So did an earlier version, whose cases guided its changes. It ran at its own doses, on flat faces, and is fitted to no case, but wasn't built blind to any. Growth counted, self-limited or not, at any temperature that the paper tried, unless one foreign solid stayed favoured. The figures are rev-vdW-DF2's. Its new cases are too few for a pass. Of 6 processes that grew the metal, it grew it in 3, but all of those are just old cases with one more dose. In 6 that grew an oxide or a nitride, it grew no metal, but nothing else either. For 7 precursors, its temperatures of decomposition were a mean 219 K from the published ones (42% of the absolute temperature; +162 K with its sign), or 120 K (23%; +40 K) if their carbon can become graphite, against 85 K for guessing their median. Many of the published ones are only upper bounds, and one is disputed. On the old cases, which are no test of the changes, it grew the metal in 19 of the 24 that did (RPBE in 4, and rev-vdW-DF2 in 2 if every adsorbate crowds every other), and wrongly in 3 of the 11 that didn't. It was off by 78 K (16%; +58 K) in 18 lowest reported temperatures of growth, against 47 K for guessing, and by 267 K (50%; +255 K) in 8 of decomposition, or 126 K (24%; +37 K) with graphite, against 86 K. Temperatures outside 50 to 650 °C count as those ends, and without graphite 9 of the 15 precursors didn't decompose below 650 °C. Most of the processes that grew the metal burn the ligands of Ru, Rh or Ir, and none confirms the model's growth from a chloride, or of a silicide or an aluminide. The model also missed our pass mark on published processes for Co, Cu, Ni, Pt, W and four nitrides, with no silicide or aluminide among them. They were listed beforehand, but the model was then changed after runs on closely related cycles, and a few weren't calculated. In rev-vdW-DF2 it grew the metal in 13 of 15 that did (7 if every adsorbate crowds every other, and 4 in RPBE), though two of those were only a Cu precursor's own decomposition. The count stayed at 13 until more of nitrogen's steps were added, which made it 14, but that came after these results had been seen, so the gain is no test. It grew the metal in just 2 of 12 more that had been set aside as poorer tests. It grew a conducting nitride in 2 of 10 that did, and only from 450 °C. Of 28 that gave an oxide, another nitride or nothing, it wrongly grew the conductor in 11 (4 with that crowding), and nothing in 14. With O₂ or O₃ as the only co-reactant, all 12 processes of Co, Cu, Ni and W really gave oxides, but it gave the metal in 7. It was off by a mean 122 K (23% of the absolute temperature; +89 K with its sign) in 11 lowest reported temperatures of growth, most of all on the nitrides, against 79 K for guessing their median. In 11 temperatures of decomposition, many only bounds and none on Cu or Ni, it was off by 264 K (51%; +264 K), or 135 K (26%; +84 K) with graphite, against 66 K. Those figures count as 650 °C the 2 that didn't grow below that, and the 7 that didn't decompose (1 with graphite)."], "members": [{"member": "Mo(110)", "note": "The precursor's carbon has no sink in the model's main runs, so any that stays shuts the face, and limits the growth by assumption. A lack of deposition by the precursor alone, or a window's upper end, is therefore no sign that it's stable. In the other limit, if its carbon can also become graphite with no barrier, which may be too easy, the precursor alone first goes on depositing at 525 °C in rev-vdW-DF2. Only bare C atoms and chains become graphite, so any other fragments can jam the face, and delay that by over 100 K. Near or below the simulated amounts of C*, DFT's layers rebuild the face or react, so their saturation is unsure, and a real face may go on reacting.", "rev-vdW-DF2": 0.0, "r²SCAN+rVV10": 0.0, "optB88-vdW": 0.0, "RPBE": 0.0}, {"member": "Mo(111)", "note": "The precursor's carbon has no sink in the model's main runs, so any that stays shuts the face, and limits the growth by assumption. A lack of deposition by the precursor alone, or a window's upper end, is therefore no sign that it's stable. In the other limit, if its carbon can also become graphite with no barrier, which may be too easy, the precursor alone first goes on depositing at 225 °C in rev-vdW-DF2. Only bare C atoms and chains become graphite, so any other fragments can jam the face, and delay that by over 100 K. Near or below the simulated amounts of N*, DFT's layers rebuild the face or react, so their saturation is unsure, and a real face may go on reacting.", "rev-vdW-DF2": 0.0, "r²SCAN+rVV10": 0.0, "optB88-vdW": 0.0, "RPBE": 0.0}, {"member": "Mo(321)", "note": "In the model all sites are alike, and each fragment and top has the best place that was found, so on this face every site can act as the step's edge, and the terraces have no paths of their own. The precursor's carbon has no sink in the model's main runs, so any that stays shuts the face, and limits the growth by assumption. A lack of deposition by the precursor alone, or a window's upper end, is therefore no sign that it's stable. In the other limit, if its carbon can also become graphite with no barrier, which may be too easy, the precursor alone first goes on depositing at 300 °C in rev-vdW-DF2. Only bare C atoms and chains become graphite, so any other fragments can jam the face, and delay that by over 100 K. Near or below the simulated amounts of C* and N*, DFT's layers rebuild the face or react, so their saturation is unsure, and a real face may go on reacting.", "rev-vdW-DF2": 0.0, "r²SCAN+rVV10": 0.0, "optB88-vdW": 0.0, "RPBE": 0.0}, {"member": "β-Mo₂N(001)", "note": "On a nitride the model has only some of the states through which a real cycle may run, and the metal has to lose its halogens and organic ligands before it joins the film. That can decide the outcome, so a lack of growth may be false. In rev-vdW-DF2 a deposit of another composition grows at 425 to 650 °C, which doesn't count as the film. At 425 °C the solids gain 1.0 N for each Mo. The precursor's carbon has no sink in the model's main runs, so any that stays shuts the face, and limits the growth by assumption. A lack of deposition by the precursor alone, or a window's upper end, is therefore no sign that it's stable. In the other limit, if its carbon can also become graphite with no barrier, which may be too easy, the precursor alone first goes on depositing at 300 °C in rev-vdW-DF2. Only bare C atoms and chains become graphite, so any other fragments can jam the face, and delay that by over 100 K. Near or below the simulated amounts of C* and N*, DFT's layers rebuild the face or react, so their saturation is unsure, and a real face may go on reacting.", "rev-vdW-DF2": 0.0, "r²SCAN+rVV10": 0.0, "optB88-vdW": 0.0, "RPBE": 0.0}], "agreement": {"margin": 25.0, "all methods but RPBE": {"on_each_member's_sign": {"agree": 0, "disagree": 0, "too_close_to_tell": 4}, "on_each_pair's_order": {"agree": 0, "disagree": 0, "too_close_to_tell": 6}}, "all methods": {"on_each_member's_sign": {"agree": 0, "disagree": 0, "too_close_to_tell": 4}, "on_each_pair's_order": {"agree": 0, "disagree": 0, "too_close_to_tell": 6}}, "r²SCAN+rVV10 against rev-vdW-DF2": {"on_each_member's_sign": {"agree": 0, "disagree": 0, "too_close_to_tell": 4}, "on_each_pair's_order": {"agree": 0, "disagree": 0, "too_close_to_tell": 6}, "mean_difference": 0.0, "mean_absolute_difference_as_percent_of_the_mean_size": null, "mean_absolute_difference_in_changes_between_members_as_percent_of_their_mean_size": null}, "optB88-vdW against rev-vdW-DF2": {"on_each_member's_sign": {"agree": 0, "disagree": 0, "too_close_to_tell": 4}, "on_each_pair's_order": {"agree": 0, "disagree": 0, "too_close_to_tell": 6}, "mean_difference": 0.0, "mean_absolute_difference_as_percent_of_the_mean_size": null, "mean_absolute_difference_in_changes_between_members_as_percent_of_their_mean_size": null}, "RPBE against rev-vdW-DF2": {"on_each_member's_sign": {"agree": 0, "disagree": 0, "too_close_to_tell": 4}, "on_each_pair's_order": {"agree": 0, "disagree": 0, "too_close_to_tell": 6}, "mean_difference": 0.0, "mean_absolute_difference_as_percent_of_the_mean_size": null, "mean_absolute_difference_in_changes_between_members_as_percent_of_their_mean_size": null}}}]}